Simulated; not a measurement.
{"formula": "NaH3As2O7", "space_group": "C2/m", "property": "orbital make-up of the electronic states", "method": {"name": "r²SCAN, with Löwdin's projections of the states", "program": "our DFT code", "known_error": "In our tests on 61 crystals, our DFT code and VASP agreed within 0.05 eV on a centre and 1 point on a share nine times in ten, but another choice of orbitals often changes a share by 10 to 60% of itself, and typically moves a centre by 0.1 eV, or by 0.3 for an early metal's d and 0.7 for a metal's p."}, "notes": ["Our DFT code projects the states on free atoms' orbitals, made orthogonal by Löwdin's method, and our own script averages over energy, so counts and shares are approximate.", "A shell's centre is the mean energy of the middle 80% of its filled states, over all its element's atoms, and its marks are the means around their 10% and 90% points. Its count includes its share of the bonds, so a formally empty shell has one too.", "What a shell has below the lowest energy that is counted, as in the 2s bands of N, O and F, is left out, so its count can be short.", "Energies are from the valence-band top, and states are counted down to −12 eV, or −17 for As 4s. A shell may have gaps between its marks, so its centre is a mean and needn't be a level. Weight in a distant band can pull a mark far out, and the centre too.", "The shares of the highest filled and the lowest empty state are means over any states that are degenerate with them. Those within 0.3 eV can differ, since a flatter band nearby can outweigh that state.", "The rest of the states lies in shells that aren't named, such as most elements' outer s, or in no orbital, as between the atoms. At the lowest empty state it is so large that the named shells are a poor description. Most metals' empty p shells aren't projected on, so their neighbours' counts and shares take in part of that weight.", "The remaining notes are on the crystal's structure and ground state.", "The gap in r²SCAN is typically 20 to 30% too narrow, by our tests."], "values": {"filled_shells": {"H 1s": {"electrons_per_atom": 0.3, "centre_eV": -6.23, "lower_mark_eV": -9.3, "upper_mark_eV": -3.4}, "As 4s": {"electrons_per_atom": 0.6, "centre_eV": -9.23, "lower_mark_eV": -10.4, "upper_mark_eV": -5.8}, "As 4p": {"electrons_per_atom": 1.2, "centre_eV": -5.07, "lower_mark_eV": -7.6, "upper_mark_eV": -2.5}, "O 2p": {"electrons_per_atom": 5.0, "centre_eV": -2.43, "lower_mark_eV": -6.7, "upper_mark_eV": -0.3}}, "shares_within_0.3_eV_of_the_valence_band_top_percent": {"O 2p": 98, "As 4p": 1, "the rest": 2}, "shares_within_0.3_eV_of_the_conduction_band_bottom_percent": {"As 4s": 29, "O 2p": 24, "H 1s": 7, "As 4p": 1, "the rest": 38}, "shares_of_the_highest_filled_state_percent": {"O 2p": 97, "As 4p": 1, "the rest": 2}, "shares_of_the_lowest_empty_state_percent": {"As 4s": 28, "O 2p": 21, "H 1s": 8, "As 4p": 1, "the rest": 42}}, "structure": {"cell": {"a": 11.501, "b": 9.271, "c": 6.007, "beta": 115.65}, "sites": [["Na", "4g", 0, 0.1784, 0], ["H", "4i", 0.319, 0, 0.6856], ["H", "8j", 0.1409, 0.1574, 0.5489], ["As", "4h", 0, 0.3482, 0.5], ["As", "4i", 0.2869, 0, 0.0511], ["O", "4i", 0.1508, 0, 0.072], ["O", "4i", 0.2463, 0, 0.737], ["O", "4i", 0.4105, 0, 0.5491], ["O", "8j", 0.0905, 0.2234, 0.4157], ["O", "8j", 0.1167, 0.3491, 0.8397]], "relaxed_in": "r²SCAN", "starting_structure": "a guess, made by putting other elements into another crystal's structure, and relaxing or resizing it with learned potentials"}, "ground_state": {"method": "r²SCAN", "program": "our DFT code", "energy_above_hull_meV_per_atom": 0, "magnetic_order": "none"}, "run_times": {"this_property": ["Our DFT code, r²SCAN single point with density of states (26 atoms, 80 k-points, 640-point k-mesh for the density of states): 40 s on 16 vCPUs (Intel Xeon)."]}}